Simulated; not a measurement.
{"material": "Fm-3m Pd(111) on P-3m1 CaZn₂P₂(0001)", "family": "metals on semiconductors and insulators", "design": {"substrate": "CaZn2P2", "film": "Pd", "fit": 1}, "method": "One abrupt interface between two stoichiometric slabs in vacuum, at 0 K, with the film strained to the substrate. Indices are on the axes of each space group's standard setting. Each crystal was relaxed beforehand in r²SCAN+rVV10 in VASP. The learned potential PET-MAD ranked its faces and endings, and with D3 chose the arrangement, and but for magnetic metals and some other magnets set the film's thinning and inner displacements and each slab's far face, which DFT holds as they are. r²SCAN+rVV10 in our DFT code (PAW, 480 eV, dipole correction) relaxed up to 6 Å on each side of the interface, and the same atoms of each slab alone, for up to three pairs of endings. The values are those of the pair with the highest work of separation less the cost of its two cuts, which is the potential's less what the bare slabs gain in DFT. Band edges are those of the unstrained bulk crystals in HSE06, plus any spin–orbit shift from r²SCAN in VASP, lined up by the atoms' potentials in each slab's middle, and followed to the interface along any field there.", "check_against_measurements": {"summary": "The barriers were compared with published measurements on 249 pairs, whatever face was measured and with a pair's two barriers related by its measured gap, and were 0.45 eV off for electrons and 0.53 for holes (root mean square), with the largest misses on wide gaps. Their differences between two substrates under one metal beat predicting none, though for electrons only narrowly without the gaps of over 5 eV, but those between two metals on one substrate didn't: they were 0.44 eV off against 0.38, though 70% of those measured at 0.2 eV or more had the right sign. The works were compared with those of 62 pairs, mostly from liquid drops on ceramics or glass and then raised by 28% (the median by which the solid metals' calculated surface energies exceed their liquids' measured surface tensions), and were 0.76 J/m² too high on average, most of all on nitrides, SiC and diamond, and their differences were worse than predicting none (1.04 against 0.54 J/m²). The dipole is unchecked. Where two metals' barriers were calculated to differ by 0.65 eV or more, the measured difference was typically a third of that, so a ranking of metals is the calculation's, and may not hold in real contacts. The 25 electron barriers that were calculated at 0.6 eV or less, with 1.5 eV or more for holes, were 0.5 eV too low on average. About a fifth of the library was added after this comparison: most of its magnets, ordered alloys and semimetals, every crystal of over 24 atoms, and those with Pr, Nd or a noble gas. Eleven electron barriers with those metals, seven of them Cr's, were then 0.77 eV off, or 0.43 without Cr on BN, which was 2.2 eV too low. Three more were stopped unfinished.", "properties": {"electron barrier": {"bar": "missed, with an error in a change of substrate of 0.63 eV, against a bar of 0.40 and 1.31 for predicting no change", "least_change_taken_as_resolved": "0.65 eV"}, "hole barrier": {"bar": "missed, with an error in a change of substrate of 0.80 eV, against a bar of 0.40 and 1.71 for predicting no change", "least_change_taken_as_resolved": "0.8 eV"}}, "failed": {"a barrier's change between two metals on one substrate": "an error of 0.44 eV, against a bar of 0.40 and 0.38 for predicting no change", "work of separation": "an error in a change of 1.04 J/m², against a bar of 0.45 and 0.54 for predicting no change"}}, "known_limit": "Against measurements of liquid metals on crystals with a gap, this method's works of separation did worse than predicting no change. They are those of ideal, clean faces, and can be many times the measured ones, above all on diamond, SiC and nitrides.", "warnings": ["Nothing tests how far the two crystals would react in time, or whether this interface could be grown. Other faces, endings or oxygen contents can give very different values."], "substrate": {"formula": "CaZn2P2", "space_group": "P-3m1", "lattice_lengths_A": [4.004, 4.004, 6.79], "face": "(0001)", "cells_in_the_ending": 1, "outer_planes_before_relaxing": "Zn, P at 0.7 Å, Ca at 2.5 Å", "on_the_relaxed_bare_face": "each element's outermost atom lies at a depth of 0.0 Å for Zn, 0.4 Å for P and 2.3 Å for Ca", "hse06_gap_eV": 1.5, "r2scan_rvv10_gap_without_spin_orbit_coupling_eV": 1.08, "spin_orbit_coupling_included": true, "bare_ionisation_energy_eV": 4.84, "bare_electron_affinity_eV": 3.34}, "film": {"formula": "Pd", "space_group": "Fm-3m", "lattice_lengths_A": [3.897, 3.897, 3.897], "face": "(111)", "cells_in_the_ending": 1, "outer_planes_before_relaxing": "Pd, Pd at 2.3 Å", "note": "The lattice lengths are the unstrained crystal's, and the bare levels the strained film's.", "bare_work_function_eV": 5.4}, "fit": "9 cells of Pd(111) on 4 of CaZn₂P₂(0001), with [01-1] along [11-20], in 55.5 Å² and 134 atoms; the film is strained by −3.1% and −3.1% in the plane and +3.3% along its normal", "values": {"electron_barrier_eV": 0.81, "hole_barrier_eV": 0.69, "work_of_separation_J_per_m2": 2.19, "shortest_distance_across_A": 2.41, "interface_dipole_eV": 1.25}, "standard_errors": {}, "definitions": {"electron_barrier_eV": "The substrate's conduction edge less the Fermi level.", "hole_barrier_eV": "The Fermi level less the substrate's valence edge.", "work_of_separation_J_per_m2": "The energy to part the interface into two relaxed slabs, with the film still strained.", "shortest_distance_across_A": "The shortest distance between an atom of the substrate and one of the film.", "interface_dipole_eV": "How far joining raises the film's levels against the substrate's, from where a common vacuum level puts them."}, "search": ["the learned potential PET-MAD, with D3's dispersion, relaxed 32 placings, and has a work of separation of 2.42 J/m² for this one", "CaZn₂P₂ ends, before relaxing and in one cell of its face, in Zn, P at 0.7 Å, Ca at 2.5 Å"], "other_endings": [], "bonding": "shortest distance across 2.41 Å (Pd–P, the film's atom first); contacts within 1.17 times their covalent radii and 0.7 Å of both atoms' shortest: Pd–P 9.0 per nm² at 2.41–2.66 Å, Pd–Zn 21.6 per nm² at 2.45–2.79 Å", "structure": {"cell_A": [[8.007, 0.0, 0.0], [-4.004, 6.935, 0.0], [0.0, 0.0, 51.84]], "symbols": "Zn P Ca P Zn Zn P Ca P Zn Zn P Ca P Zn Zn P Ca P Zn Zn P Ca P Zn Zn P Ca P Zn Zn P Ca P Zn Zn P Ca P Zn Zn P Ca P Zn Zn P Ca P Zn Zn P Ca P Zn Zn P Ca P Zn Zn P Ca P Zn Zn P Ca P Zn Zn P Ca P Zn Zn P Ca P Zn Pd Pd Pd Pd Pd Pd Pd Pd Pd Pd Pd Pd Pd Pd Pd Pd Pd Pd Pd Pd Pd Pd Pd Pd Pd Pd Pd Pd Pd Pd Pd Pd Pd Pd Pd Pd Pd Pd Pd Pd Pd Pd Pd Pd Pd Pd Pd Pd Pd Pd Pd Pd Pd Pd", "substrate_atoms": 80, "positions_from_the_learned_potential_A": [[2.0, 1.16, 6.67], [-0.0, 2.31, 7.03], [4.0, 6.93, 8.94], [2.0, 1.16, 10.71], [0.0, 2.31, 11.41], [2.0, 1.16, 13.21], [0.0, 2.31, 13.92], [0.0, 0.0, 15.71], [2.0, 1.16, 17.49], [0.0, 2.31, 18.2], [2.0, 1.16, 20.0], [0.0, 2.31, 20.71], [0.0, 0.0, 22.5], [2.0, 1.16, 24.28], [0.0, 2.31, 24.99], [2.0, 1.16, 26.79], [-0.01, 2.3, 27.49], [8.0, 0.0, 29.28], [2.01, 1.14, 31.02], [0.07, 2.35, 31.43], [-0.0, 4.62, 6.67], [-2.0, 5.78, 7.03], [6.0, 3.47, 8.94], [-0.0, 4.62, 10.71], [-2.0, 5.78, 11.41], [0.0, 4.62, 13.21], [-2.0, 5.78, 13.92], [-2.0, 3.47, 15.71], [0.0, 4.62, 17.49], [-2.0, 5.78, 18.2], [0.0, 4.62, 20.0], [-2.0, 5.78, 20.71], [-2.0, 3.47, 22.5], [0.0, 4.62, 24.28], [-2.0, 5.78, 24.99], [0.0, 4.62, 26.79], [-2.0, 5.78, 27.51], [6.0, 3.46, 29.28], [-0.01, 4.63, 31.02], [-2.0, 5.77, 31.63], [6.0, 1.16, 6.67], [4.0, 2.31, 7.03], [-0.0, 6.93, 8.94], [6.01, 1.16, 10.71], [4.0, 2.31, 11.41], [6.01, 1.16, 13.21], [4.0, 2.31, 13.92], [4.0, 0.0, 15.71], [6.01, 1.16, 17.49], [4.0, 2.31, 18.2], [6.01, 1.16, 20.0], [4.0, 2.31, 20.71], [4.0, 0.0, 22.5], [6.01, 1.16, 24.28], [4.0, 2.31, 24.99], [6.01, 1.16, 26.79], [4.01, 2.3, 27.49], [4.01, 0.0, 29.28], [6.01, 1.15, 31.68], [3.94, 2.35, 31.44], [4.0, 4.62, 6.67], [2.0, 5.78, 7.03], [2.0, 3.47, 8.94], [4.0, 4.62, 10.71], [2.0, 5.78, 11.41], [4.0, 4.62, 13.21], [2.0, 5.78, 13.92], [2.0, 3.47, 15.71], [4.0, 4.62, 17.49], [2.0, 5.78, 18.2], [4.0, 4.62, 20.0], [2.0, 5.78, 20.71], [2.0, 3.47, 22.5], [4.0, 4.62, 24.28], [2.0, 5.78, 24.99], [4.0, 4.62, 26.79], [2.0, 5.79, 27.49], [2.0, 3.47, 29.2], [4.02, 4.63, 31.01], [2.01, 5.7, 31.43], [0.68, 1.16, 45.17], [0.68, 2.7, 42.84], [0.68, 4.24, 40.54], [0.68, 1.17, 38.24], [0.69, 2.71, 35.82], [-0.68, 1.92, 33.71], [2.01, 3.47, 45.17], [2.01, 5.01, 42.84], [2.01, 6.55, 40.54], [2.01, 3.47, 38.17], [2.01, 4.99, 35.82], [0.64, 4.26, 33.33], [3.35, 5.78, 45.17], [7.35, 0.39, 42.84], [-0.66, 1.93, 40.54], [3.34, 5.77, 38.24], [7.35, 0.39, 36.01], [2.01, 6.57, 33.72], [3.35, 1.16, 45.17], [3.35, 2.7, 42.84], [3.34, 4.24, 40.54], [3.34, 1.17, 38.24], [3.32, 2.71, 35.82], [2.01, 1.89, 33.32], [4.68, 3.47, 45.17], [4.68, 5.01, 42.84], [-3.33, 6.55, 40.54], [4.67, 3.47, 38.24], [4.66, 5.0, 35.94], [3.38, 4.26, 33.32], [-1.99, 5.78, 45.17], [2.01, 0.39, 42.84], [2.01, 1.93, 40.54], [-2.0, 5.78, 38.24], [2.01, 0.4, 35.94], [-3.34, 6.56, 33.69], [6.02, 1.16, 45.17], [6.02, 2.7, 42.84], [-1.99, 4.24, 40.54], [6.01, 1.16, 38.28], [6.01, 2.7, 36.01], [4.69, 1.92, 33.72], [-0.66, 3.47, 45.17], [-0.66, 5.01, 42.84], [-0.66, 6.55, 40.54], [-0.65, 3.47, 38.24], [-0.64, 5.0, 35.94], [-2.0, 4.23, 33.69], [0.68, 5.78, 45.17], [4.68, 0.39, 42.84], [4.68, 1.93, 40.54], [0.68, 5.77, 38.24], [4.67, 0.38, 36.01], [-0.65, 6.56, 33.68]], "relaxed_positions_A": [[2.0, 1.16, 6.67], [-0.0, 2.31, 7.03], [4.0, 6.93, 8.94], [2.0, 1.16, 10.71], [0.0, 2.31, 11.41], [2.0, 1.16, 13.21], [0.0, 2.31, 13.92], [0.0, 0.0, 15.71], [2.0, 1.16, 17.49], [0.0, 2.31, 18.2], [2.0, 1.16, 20.0], [0.0, 2.31, 20.71], [0.0, 0.0, 22.5], [2.0, 1.16, 24.28], [0.0, 2.31, 24.99], [2.0, 1.16, 26.79], [0.0, 2.3, 27.49], [8.02, -0.01, 29.29], [2.04, 1.13, 31.05], [0.09, 2.34, 31.42], [-0.0, 4.62, 6.67], [-2.0, 5.78, 7.03], [6.0, 3.47, 8.94], [-0.0, 4.62, 10.71], [-2.0, 5.78, 11.41], [0.0, 4.62, 13.21], [-2.0, 5.78, 13.92], [-2.0, 3.47, 15.71], [0.0, 4.62, 17.49], [-2.0, 5.78, 18.2], [0.0, 4.62, 20.0], [-2.0, 5.78, 20.71], [-2.0, 3.47, 22.5], [0.0, 4.62, 24.28], [-2.0, 5.78, 24.99], [0.0, 4.62, 26.79], [-1.99, 5.77, 27.5], [6.02, 3.45, 29.28], [-0.0, 4.62, 31.03], [-1.99, 5.77, 31.66], [6.0, 1.16, 6.67], [4.0, 2.31, 7.03], [-0.0, 6.93, 8.94], [6.01, 1.16, 10.71], [4.0, 2.31, 11.41], [6.01, 1.16, 13.21], [4.0, 2.31, 13.92], [4.0, 0.0, 15.71], [6.01, 1.16, 17.49], [4.0, 2.31, 18.2], [6.01, 1.16, 20.0], [4.0, 2.31, 20.71], [4.0, 0.0, 22.5], [6.01, 1.16, 24.28], [4.0, 2.31, 24.99], [6.01, 1.16, 26.79], [4.02, 2.3, 27.49], [4.02, -0.0, 29.28], [6.05, 1.13, 31.46], [4.0, 2.31, 31.48], [4.0, 4.62, 6.67], [2.0, 5.78, 7.03], [2.0, 3.47, 8.94], [4.0, 4.62, 10.71], [2.0, 5.78, 11.41], [4.0, 4.62, 13.21], [2.0, 5.78, 13.92], [2.0, 3.47, 15.71], [4.0, 4.62, 17.49], [2.0, 5.78, 18.2], [4.0, 4.62, 20.0], [2.0, 5.78, 20.71], [2.0, 3.47, 22.5], [4.0, 4.62, 24.28], [2.0, 5.78, 24.99], [4.0, 4.62, 26.79], [2.01, 5.78, 27.49], [2.03, 3.45, 29.21], [4.04, 4.61, 31.05], [2.02, 5.69, 31.41], [0.63, 1.18, 45.23], [0.63, 2.72, 42.9], [0.63, 4.26, 40.6], [0.66, 1.18, 38.28], [0.64, 2.72, 35.8], [-0.75, 1.95, 33.68], [1.97, 3.5, 45.23], [1.97, 5.03, 42.9], [1.96, 6.58, 40.6], [1.98, 3.48, 38.19], [1.97, 5.03, 35.8], [0.6, 4.28, 33.34], [3.3, 5.81, 45.23], [7.31, 0.41, 42.9], [-0.7, 1.95, 40.6], [3.31, 5.78, 38.28], [7.31, 0.41, 36.03], [1.95, 6.62, 33.68], [3.3, 1.18, 45.23], [3.3, 2.72, 42.9], [3.3, 4.26, 40.6], [3.31, 1.18, 38.3], [3.28, 2.74, 35.89], [1.97, 1.91, 33.34], [4.64, 3.5, 45.23], [4.64, 5.03, 42.9], [-3.37, 6.58, 40.6], [4.64, 3.48, 38.3], [4.62, 5.03, 35.99], [3.34, 4.28, 33.34], [-2.04, 5.81, 45.23], [1.97, 0.41, 42.9], [1.96, 1.95, 40.6], [-2.02, 5.79, 38.3], [1.97, 0.42, 35.99], [-3.39, 6.59, 33.7], [5.97, 1.18, 45.23], [5.97, 2.72, 42.9], [-2.04, 4.26, 40.6], [5.99, 1.17, 38.34], [5.98, 2.72, 36.07], [4.62, 1.96, 33.82], [-0.7, 3.5, 45.23], [-0.7, 5.03, 42.9], [-0.7, 6.58, 40.6], [-0.67, 3.48, 38.29], [-0.68, 5.02, 36.0], [-2.04, 4.26, 33.75], [0.63, 5.81, 45.23], [4.64, 0.41, 42.9], [4.63, 1.95, 40.6], [0.66, 5.78, 38.29], [4.65, 0.4, 36.07], [-0.7, 6.58, 33.75]], "largest_force_eV_per_A": 0.052}, "run_times": ["structure search with the learned potential PET-MAD and D3 (134 atoms): 156 s on 16 vCPUs (AMD EPYC).", "r²SCAN+rVV10 potentials and edges of a bulk crystal in our DFT code (5 atoms): 6 s on 16 vCPUs (AMD EPYC).", "HSE06 band edges of a bulk crystal in our DFT code (5 atoms): 8 s on 16 vCPUs (AMD EPYC).", "r²SCAN+rVV10 relaxation of a slab in our DFT code, 3 runs (54 to 134 atoms): 40 to 466 s each on 16 vCPUs (AMD EPYC).", "r²SCAN+rVV10 single point of a slab in our DFT code (134 atoms): 499 s on 60 vCPUs (AMD EPYC).", "r²SCAN+rVV10 single point of a slab in our DFT code, 2 runs (54 to 80 atoms): 116 to 171 s each on 16 vCPUs (AMD EPYC)."]}